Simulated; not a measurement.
{"formula": "Y3Ir8B6", "space_group": "Fmmm", "property": "Bader charges", "method": {"name": "r²SCAN, with Bader's analysis of the density", "program": "our DFT code", "known_error": "In our tests on over 100 crystals, our DFT code's and VASP's mean charges of an element differed by 0.01 e in the median, and by about 0.3 e at most, in perchlorates, where our DFT code's match a calculation with all the electrons."}, "notes": ["Sites are numbered by element in the order of the structure's list, and are given only where an element's atoms differ by 0.05 e or more.", "A Bader charge is not an oxidation state: in a salt it's usually smaller, and in an alloy it also counts how the atoms share the space.", "Our own script averages the atoms' charges, and gives any maximum of the density on a bond between two like atoms of a non-metal or metalloid to those atoms.", "Electrons between the atoms, as in an electride, count as an atom's unless the density has a maximum there.", "The values leave out spin–orbit coupling."], "structure": {"cell": {"a": 5.501, "b": 9.675, "c": 17.329}, "sites": [["Y", "4a", 0, 0, 0], ["Y", "8i", 0, 0, 0.179], ["Ir", "8f", 0.25, 0.25, 0.25], ["Ir", "8i", 0, 0, 0.4138], ["Ir", "16j", 0.25, 0.25, 0.0858], ["B", "8h", 0, 0.3301, 0], ["B", "16m", 0, 0.1518, 0.3255]], "relaxed_in": "r²SCAN", "starting_structure": "a guess, made by putting other elements into another crystal's structure, and relaxing or resizing it with learned potentials"}, "values": {"mean_charges_e": {"Y": 1.79, "Ir": -0.72, "B": 0.07}, "charges_of_unlike_sites_e": {"Ir1": -0.95, "Ir2": -0.77, "Ir3": -0.58}, "mean_basin_volumes_Å3": {"Y": 14.0, "Ir": 18.0, "B": 7.4}}, "ground_state": {"method": "r²SCAN", "program": "our DFT code", "energy_above_hull_meV_per_atom": 0, "magnetic_order": "none"}, "run_times": {"this_property": ["Our DFT code, r²SCAN single point with Bader charges (17 atoms, 405 k-points): 22 s on 16 vCPUs (AMD EPYC)."]}}